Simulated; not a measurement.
{"material": "Pna2₁ MgGeN₂(100) on R-3m RbNdS₂(10-11)", "family": "junctions of semiconductors and insulators", "design": {"substrate": "RbNdS2", "film": "MgGeN2", "fit": 1}, "method": "One abrupt interface between two stoichiometric slabs in vacuum, at 0 K, with the film strained to the substrate. Indices are on the axes of each space group's standard setting. Each crystal was relaxed beforehand in r²SCAN+rVV10 in VASP. The learned potential PET-MAD ranked its faces and endings, and with D3 chose the arrangement, and but for magnetic metals and some other magnets set the film's thinning and inner displacements and each slab's far face, which DFT holds as they are. r²SCAN+rVV10 in our DFT code (PAW, 480 eV, dipole correction) relaxed up to 6 Å on each side of the interface, and the same atoms of each slab alone, for up to three pairs of endings. The values are those of the pair with the highest work of separation less the cost of its two cuts, which is the potential's less what the bare slabs gain in DFT. Band edges are those of the unstrained bulk crystals in HSE06, plus any spin–orbit shift from r²SCAN in VASP, lined up by the atoms' potentials in each slab's middle, and followed to the interface along any field there.", "check_against_measurements": {"summary": "The valence offsets were compared with published measurements on 103 pairs, whatever face was measured, and the conduction offsets on 40, many of them derived from measured gaps. They were 0.91 and 0.93 eV off (root mean square). Half of the valence offsets were within 0.38 eV, but 19 missed by over 1 eV, and the worst by 3.9 eV. Sorted afterwards, those with a face that is said to be made neutral by a partly filled plane, or with a warning of a field, did no better than predicting no change, and those with a gap of over 6 eV were about 1.2 eV off. The work and the dipole are unchecked. About a fifth of the library was added after this comparison: most of its magnets, ordered alloys and semimetals, every crystal of over 24 atoms, and those with Pr, Nd or a noble gas.", "properties": {"valence offset": {"bar": "missed, with a mean error in a change of 0.92 eV, against a bar of 0.35 and 1.76 for predicting no change", "least_change_taken_as_resolved": "0.95 eV"}, "conduction offset": {"bar": "missed, with a mean error in a change of 0.70 eV, against a bar of 0.35 and 1.42 for predicting no change", "least_change_taken_as_resolved": "0.95 eV"}}}, "warnings": ["The 4f electrons of Nd are held in the core, as for a trivalent atom, by pslibrary's PAW files with an added f projector that was set by agreement with VASP.", "In real RbNdS₂, 4f levels can lie inside this gap, which may then be narrower, and neither code has them.", "Nothing tests how far the two crystals would react in time, or whether this interface could be grown. Other faces, endings or oxygen contents can give very different values."], "caution": "Some of these results are doubtful; see the notes after them.", "substrate": {"formula": "RbNdS2", "space_group": "R-3m", "lattice_lengths_A": [4.196, 4.196, 22.913], "face": "(10-11)", "cells_in_the_ending": 2, "outer_planes_before_relaxing": "Rb, S₂ at 0.8 Å, Nd₂ at 1.8 Å, S₂ at 2.8 Å", "on_the_relaxed_bare_face": "each element's outermost atom lies at a depth of 0.0 Å for Rb, 0.9 Å for S and 2.0 Å for Nd", "hse06_gap_eV": 3.08, "r2scan_rvv10_gap_without_spin_orbit_coupling_eV": 2.53, "spin_orbit_coupling_included": true, "bare_ionisation_energy_eV": 4.93, "bare_electron_affinity_eV": 1.85}, "film": {"formula": "MgGeN2", "space_group": "Pna2_1", "lattice_lengths_A": [5.491, 6.593, 5.162], "face": "(100)", "cells_in_the_ending": 1, "outer_planes_before_relaxing": "MgGeN₂, MgGeN₂ at 1.0 Å, MgGeN₂ at 2.9 Å", "on_the_relaxed_bare_face": "each element's outermost atom lies at a depth of 0.0 Å for N, 0.1 Å for Mg and 0.5 Å for Ge", "note": "The lattice lengths are the unstrained crystal's, and the bare levels the strained film's.", "hse06_gap_eV": 4.17, "r2scan_rvv10_gap_without_spin_orbit_coupling_eV": 3.33, "spin_orbit_coupling_included": true, "bare_ionisation_energy_eV": 6.32, "bare_electron_affinity_eV": 2.15}, "fit": "2 cells of MgGeN₂(100) on 2 of RbNdS₂(10-11), with [011] along [01-1-1], in 64.9 Å² and 160 atoms; the film is strained by +0.3% and −4.9% in the plane and +1.7% along its normal", "values": {"valence_offset_eV": -0.69, "conduction_offset_eV": 0.4, "work_of_separation_J_per_m2": 1.06, "shortest_distance_across_A": 2.3, "interface_dipole_eV": 0.7, "alignment": "straddling (type I), with the lower conduction edge in RbNdS₂ and the higher valence edge in RbNdS₂"}, "standard_errors": {}, "definitions": {"valence_offset_eV": "The film's valence edge less the substrate's.", "conduction_offset_eV": "The film's conduction edge less the substrate's.", "work_of_separation_J_per_m2": "The energy to part the interface into two relaxed slabs, with the film still strained.", "shortest_distance_across_A": "The shortest distance between an atom of the substrate and one of the film.", "interface_dipole_eV": "How far joining raises the film's levels against the substrate's, from where a common vacuum level puts them."}, "search": ["the learned potential PET-MAD, with D3's dispersion, relaxed 32 placings, and has a work of separation of 1.16 J/m² for this one", "RbNdS₂(10-11) is made neutral by a partly filled outer plane, and ends, before relaxing and in 2 cells of its face, in Rb, S₂ at 0.8 Å, Nd₂ at 1.8 Å, S₂ at 2.8 Å", "MgGeN₂ ends, before relaxing and in one cell of its face, in MgGeN₂, MgGeN₂ at 1.0 Å, MgGeN₂ at 2.9 Å", "the potential has no spin, and was given La in place of Nd"], "other_endings": [], "bonding": "shortest distance across 2.30 Å (Ge–S, the film's atom first); contacts within 1.17 times their covalent radii and 0.7 Å of both atoms' shortest: Ge–S 3.1 per nm² at 2.30–2.32 Å, N–Nd 4.6 per nm² at 2.44–2.76 Å, Mg–S 1.5 per nm² at 2.57 Å, N–Rb 1.5 per nm² at 3.00 Å, Mg–Rb 1.5 per nm² at 3.15 Å", "structure": {"cell_A": [[-2.098, 7.733, 0.0], [-8.392, 0.0, 0.0], [0.0, 0.0, 56.0]], "symbols": "Rb S S Nd Nd S S Rb Rb S S Nd Nd S S Rb Rb S S Nd Nd S S Rb Rb S S Nd Nd S S Rb Rb S S Nd Nd S S Rb Rb S S Nd Nd S S Rb N Mg Ge N N Ge Mg N N Mg Ge N N Ge Mg N N Mg Ge N N Ge Mg N N Mg Ge N N Ge Mg N N Mg Ge N N Ge Mg N N Mg Ge N N Ge Mg N N Mg Ge N N Ge Mg N N Mg Ge N N Ge Mg N N Mg Ge N N Ge Mg N N Mg Ge N N Ge Mg N N Mg Ge N N Ge Mg N N Mg Ge N N Ge Mg N N Mg Ge N N Ge Mg N N Mg Ge N N Ge Mg N", "substrate_atoms": 48, "positions_from_the_learned_potential_A": [[-6.33, 4.46, 7.58], [-4.25, 6.69, 8.52], [-8.34, 6.77, 8.47], [-8.41, 0.41, 9.51], [-4.18, 0.51, 9.57], [-6.32, 2.35, 10.33], [-2.07, 2.29, 10.39], [-4.15, 4.76, 11.19], [-8.43, 4.77, 11.17], [-2.08, 7.23, 12.16], [-6.31, 7.23, 12.17], [-6.3, 1.31, 13.08], [-2.09, 1.29, 13.09], [-4.2, 3.0, 14.1], [-8.39, 3.0, 14.1], [-2.1, 5.46, 14.93], [-6.29, 5.46, 14.93], [-6.29, 0.18, 15.77], [-2.1, 0.18, 15.77], [-4.2, 1.87, 16.73], [-8.39, 1.87, 16.73], [-2.1, 3.57, 17.69], [-6.29, 3.57, 17.69], [-8.39, 6.03, 18.52], [-4.2, 6.03, 18.52], [-4.2, 0.75, 19.36], [-8.39, 0.75, 19.36], [-2.1, 2.44, 20.32], [-6.29, 2.44, 20.32], [-8.39, 4.14, 21.28], [-4.2, 4.14, 21.28], [-6.29, 6.59, 22.11], [-2.1, 6.59, 22.11], [-2.1, 1.32, 22.95], [-6.29, 1.32, 22.95], [-8.35, 3.03, 24.01], [-4.23, 2.91, 24.15], [-6.28, 4.72, 24.93], [-2.1, 4.53, 25.31], [-3.99, 7.12, 25.37], [-8.53, 7.0, 25.35], [-8.44, 1.71, 26.66], [-4.24, 1.23, 26.39], [-6.27, 1.45, 28.44], [-1.57, 3.65, 27.99], [-4.25, 3.39, 28.86], [-9.15, 6.38, 28.59], [-5.76, 6.24, 28.0], [-4.65, 3.24, 48.42], [-6.0, 1.74, 48.36], [-5.43, 7.61, 47.87], [-2.3, 1.25, 48.18], [-5.04, 0.16, 47.5], [-8.48, 6.57, 47.51], [-5.74, 4.54, 47.41], [-4.53, 6.19, 47.24], [-3.48, 2.33, 45.63], [-4.74, 0.68, 45.49], [-4.14, 6.54, 45.41], [-0.79, 0.15, 45.39], [-6.5, 1.23, 44.67], [-9.65, 7.46, 44.63], [-7.09, 5.53, 44.56], [-5.67, 7.04, 44.48], [-4.61, 3.18, 42.82], [-6.04, 1.66, 42.74], [-5.46, 7.48, 42.67], [-2.3, 1.23, 42.6], [-5.0, 0.14, 41.91], [-8.36, 6.54, 41.83], [-5.76, 4.54, 41.76], [-4.54, 6.2, 41.67], [-3.49, 2.33, 40.04], [-4.71, 0.67, 39.95], [-4.16, 6.54, 39.88], [-0.8, 0.14, 39.8], [-6.5, 1.23, 39.11], [-9.66, 7.48, 39.04], [-7.09, 5.53, 38.97], [-5.66, 7.05, 38.89], [-4.61, 3.18, 37.24], [-6.04, 1.66, 37.16], [-5.46, 7.48, 37.08], [-2.3, 1.23, 37.02], [-5.0, 0.14, 36.32], [-8.36, 6.54, 36.25], [-5.76, 4.54, 36.18], [-4.54, 6.2, 36.09], [-3.48, 2.33, 34.47], [-4.71, 0.66, 34.37], [-4.19, 6.54, 34.28], [-0.81, 0.15, 34.2], [-6.5, 1.22, 33.56], [-9.66, 7.47, 33.5], [-7.11, 5.49, 33.34], [-5.71, 7.05, 33.28], [-4.67, 3.15, 31.8], [-6.09, 1.62, 31.61], [-5.46, 7.48, 31.44], [-2.35, 1.29, 31.37], [-5.01, 0.15, 30.61], [-8.32, 6.5, 30.71], [-5.49, 4.66, 30.71], [-4.36, 6.36, 30.55], [-9.9, 7.11, 48.42], [-2.85, 5.61, 48.36], [-8.58, 3.74, 47.87], [-7.55, 5.11, 48.18], [-1.9, 4.03, 47.5], [-3.23, 2.71, 47.51], [-0.49, 0.67, 47.41], [-7.68, 2.32, 47.24], [-8.72, 6.2, 45.63], [-1.59, 4.55, 45.49], [-7.28, 2.67, 45.41], [-6.04, 4.02, 45.39], [-3.35, 5.09, 44.67], [-4.41, 3.59, 44.63], [-1.85, 1.67, 44.56], [-8.81, 3.17, 44.48], [-9.86, 7.05, 42.82], [-2.9, 5.53, 42.74], [-8.61, 3.61, 42.67], [-7.55, 5.1, 42.6], [-1.85, 4.01, 41.91], [-3.11, 2.67, 41.83], [-0.52, 0.67, 41.76], [-7.69, 2.33, 41.67], [-8.74, 6.2, 40.04], [-1.56, 4.54, 39.95], [-7.31, 2.67, 39.88], [-6.04, 4.01, 39.8], [-3.35, 5.1, 39.11], [-4.41, 3.61, 39.04], [-1.85, 1.66, 38.97], [-8.81, 3.18, 38.89], [-9.86, 7.05, 37.24], [-2.9, 5.53, 37.16], [-8.61, 3.61, 37.08], [-7.55, 5.1, 37.02], [-1.85, 4.01, 36.32], [-3.11, 2.67, 36.25], [-0.52, 0.67, 36.18], [-7.69, 2.33, 36.09], [-8.74, 6.19, 34.46], [-1.55, 4.52, 34.36], [-7.32, 2.67, 34.29], [-6.06, 4.02, 34.25], [-3.34, 5.1, 33.54], [-4.42, 3.62, 33.56], [-1.84, 1.67, 33.36], [-8.79, 3.19, 33.23], [-9.8, 6.98, 31.71], [-2.82, 5.5, 31.57], [-8.53, 3.46, 31.36], [-7.45, 5.0, 31.28], [-1.78, 3.96, 30.61], [-3.17, 2.78, 30.82], [-0.66, 0.4, 30.56], [-7.71, 2.14, 30.32]], "relaxed_positions_A": [[-6.33, 4.46, 7.58], [-4.25, 6.69, 8.52], [-8.34, 6.77, 8.47], [-8.41, 0.41, 9.51], [-4.18, 0.51, 9.57], [-6.32, 2.35, 10.33], [-2.07, 2.29, 10.39], [-4.15, 4.76, 11.19], [-8.43, 4.77, 11.17], [-2.08, 7.23, 12.16], [-6.31, 7.23, 12.17], [-6.3, 1.31, 13.08], [-2.09, 1.29, 13.09], [-4.2, 3.0, 14.1], [-8.39, 3.0, 14.1], [-2.1, 5.46, 14.93], [-6.29, 5.46, 14.93], [-6.29, 0.18, 15.77], [-2.1, 0.18, 15.77], [-4.2, 1.87, 16.73], [-8.39, 1.87, 16.73], [-2.1, 3.57, 17.69], [-6.29, 3.57, 17.69], [-8.39, 6.03, 18.52], [-4.2, 6.03, 18.52], [-4.2, 0.75, 19.36], [-8.39, 0.75, 19.36], [-2.1, 2.44, 20.32], [-6.29, 2.44, 20.32], [-8.39, 4.14, 21.28], [-4.2, 4.14, 21.28], [-6.29, 6.59, 22.11], [-2.1, 6.59, 22.11], [-2.1, 1.32, 22.95], [-6.29, 1.32, 22.95], [-8.33, 3.03, 23.95], [-4.24, 2.89, 24.1], [-6.26, 4.69, 24.84], [-2.11, 4.49, 25.26], [-3.93, 7.16, 25.44], [-8.53, 6.97, 25.28], [-8.38, 1.82, 26.66], [-4.28, 1.2, 26.34], [-6.26, 1.41, 28.4], [-1.61, 3.66, 27.9], [-4.26, 3.36, 28.78], [-9.17, 6.37, 28.5], [-5.87, 6.12, 27.89], [-4.65, 3.23, 48.36], [-6.0, 1.73, 48.3], [-5.43, 7.6, 47.81], [-2.3, 1.24, 48.11], [-5.04, 0.15, 47.44], [-8.48, 6.57, 47.45], [-5.74, 4.53, 47.35], [-4.53, 6.19, 47.18], [-3.48, 2.33, 45.57], [-4.74, 0.68, 45.43], [-4.14, 6.53, 45.35], [-0.79, 0.14, 45.32], [-6.5, 1.22, 44.61], [-9.65, 7.45, 44.57], [-7.09, 5.53, 44.5], [-5.67, 7.03, 44.41], [-4.61, 3.17, 42.76], [-6.04, 1.66, 42.68], [-5.46, 7.47, 42.61], [-2.3, 1.23, 42.54], [-5.0, 0.14, 41.84], [-8.36, 6.53, 41.77], [-5.76, 4.53, 41.7], [-4.54, 6.2, 41.61], [-3.49, 2.33, 39.97], [-4.71, 0.66, 39.88], [-4.16, 6.53, 39.82], [-0.8, 0.14, 39.74], [-6.5, 1.23, 39.05], [-9.66, 7.47, 38.98], [-7.09, 5.53, 38.91], [-5.66, 7.04, 38.83], [-4.61, 3.17, 37.18], [-6.04, 1.66, 37.1], [-5.46, 7.47, 37.02], [-2.3, 1.23, 36.96], [-5.0, 0.14, 36.26], [-8.36, 6.53, 36.19], [-5.76, 4.53, 36.12], [-4.54, 6.2, 36.03], [-3.48, 2.32, 34.41], [-4.71, 0.65, 34.31], [-4.19, 6.54, 34.21], [-0.81, 0.15, 34.14], [-6.5, 1.22, 33.49], [-9.66, 7.46, 33.43], [-7.11, 5.49, 33.27], [-5.71, 7.05, 33.2], [-4.65, 3.14, 31.74], [-6.08, 1.62, 31.55], [-5.46, 7.47, 31.35], [-2.34, 1.28, 31.29], [-5.02, 0.15, 30.53], [-8.32, 6.49, 30.64], [-5.49, 4.64, 30.64], [-4.36, 6.33, 30.47], [-9.9, 7.1, 48.36], [-2.85, 5.6, 48.3], [-8.58, 3.74, 47.81], [-7.55, 5.11, 48.11], [-1.9, 4.02, 47.44], [-3.23, 2.7, 47.45], [-0.49, 0.66, 47.35], [-7.68, 2.32, 47.18], [-8.72, 6.2, 45.57], [-1.59, 4.55, 45.43], [-7.28, 2.67, 45.35], [-6.04, 4.01, 45.32], [-3.35, 5.09, 44.61], [-4.41, 3.58, 44.57], [-1.85, 1.66, 44.5], [-8.81, 3.17, 44.41], [-9.86, 7.04, 42.76], [-2.9, 5.53, 42.68], [-8.61, 3.6, 42.61], [-7.55, 5.09, 42.54], [-1.85, 4.01, 41.84], [-3.11, 2.67, 41.77], [-0.52, 0.66, 41.7], [-7.69, 2.33, 41.61], [-8.74, 6.19, 39.97], [-1.56, 4.53, 39.88], [-7.31, 2.67, 39.82], [-6.04, 4.01, 39.74], [-3.35, 5.09, 39.05], [-4.41, 3.6, 38.98], [-1.85, 1.66, 38.91], [-8.81, 3.17, 38.83], [-9.86, 7.04, 37.18], [-2.9, 5.53, 37.1], [-8.61, 3.6, 37.02], [-7.55, 5.09, 36.96], [-1.85, 4.01, 36.26], [-3.11, 2.67, 36.19], [-0.52, 0.66, 36.12], [-7.69, 2.33, 36.03], [-8.74, 6.18, 34.4], [-1.55, 4.52, 34.29], [-7.33, 2.67, 34.22], [-6.06, 4.02, 34.18], [-3.34, 5.1, 33.47], [-4.42, 3.62, 33.49], [-1.84, 1.67, 33.28], [-8.79, 3.19, 33.15], [-9.81, 6.97, 31.64], [-2.82, 5.5, 31.48], [-8.52, 3.45, 31.27], [-7.44, 5.0, 31.21], [-1.77, 3.96, 30.51], [-3.16, 2.77, 30.73], [-0.65, 0.4, 30.47], [-7.68, 2.14, 30.26]], "largest_force_eV_per_A": 0.059}, "notes_on_the_results": {"warnings": ["RbNdS₂'s bare levels, and so the dipole, are those of its partly filled plane, and may be far from a real surface's. So may the line-up, where the crystals hardly bond.", "The joined cell has rearranged, moving an atom of Nd in RbNdS₂ by 2.4 Å, and another search could end elsewhere."]}, "run_times": ["structure search with the learned potential PET-MAD and D3 (160 atoms): 389 s on 16 vCPUs (AMD EPYC).", "r²SCAN+rVV10 potentials and edges of a bulk crystal in our DFT code, 2 runs (4 to 16 atoms): 6 to 9 s each on 16 vCPUs (AMD EPYC).", "HSE06 band edges of a bulk crystal in our DFT code (4 atoms): 14 s on 16 vCPUs (AMD EPYC).", "HSE06 band edges of a bulk crystal in our DFT code (16 atoms): 14 s on 16 vCPUs (AMD EPYC).", "r²SCAN+rVV10 relaxation of a slab in our DFT code, 3 runs (48 to 160 atoms): 45 to 337 s each on 16 vCPUs (AMD EPYC, Intel Xeon).", "r²SCAN+rVV10 single point of a slab in our DFT code, 3 runs (48 to 160 atoms): 75 to 310 s each on 16 vCPUs (AMD EPYC, Intel Xeon)."]}